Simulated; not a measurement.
{"formula": "Na7O2At3", "space_group": "I4/mmm", "property": "orbital make-up of the electronic states", "method": {"name": "r²SCAN, with Löwdin's projections of the states", "program": "our DFT code", "known_error": "In our tests on 61 crystals, our DFT code and VASP agreed within 0.05 eV on a centre and 1 point on a share nine times in ten, but another choice of orbitals often changes a share by 10 to 60% of itself, and typically moves a centre by 0.1 eV, or by 0.3 for an early metal's d and 0.7 for a metal's p."}, "notes": ["Our DFT code projects the states on free atoms' orbitals, made orthogonal by Löwdin's method, and our own script averages over energy, so counts and shares are approximate.", "A shell's centre is the mean energy of the middle 80% of its filled states, over all its element's atoms, and its marks are the means around their 10% and 90% points. Its count includes its share of the bonds, so a formally empty shell has one too.", "What a shell has below the lowest energy that is counted, as in the 2s bands of N, O and F, is left out, so its count can be short.", "Energies are from the valence-band top, and states are counted down to −12 eV. A shell may have gaps between its marks, so its centre is a mean and needn't be a level. Weight in a distant band can pull a mark far out, and the centre too.", "The shares of the highest filled and the lowest empty state are means over any states that are degenerate with them. Those within 0.3 eV can differ, since a flatter band nearby can outweigh that state.", "These states are calculated without spin–orbit coupling, which would split At 6p.", "The remaining notes are on the crystal's structure and ground state.", "Nearly all the compounds of At from which the hull is built are copies of like elements' compounds, so a missing competing phase is likelier than usual.", "Spin–orbit coupling, left out unless a result names it, is strong in At. In our r²SCAN tests it raised four astatides' formation energies by 0.2 eV per At atom, lowered KAtF₄'s by as much, and narrowed the astatides' gaps by up to 0.9 eV.", "The gap in r²SCAN is typically 20 to 30% too narrow, by our tests.", "With spin–orbit coupling a gap in r²SCAN is usually too narrow, so it needn't be nearer the real one than the gap without."], "caution": "Some of these results are doubtful; see the notes after them.", "values": {"filled_shells": {"O 2p": {"electrons_per_atom": 5.4, "centre_eV": -0.25, "lower_mark_eV": -0.6, "upper_mark_eV": -0.1}, "At 6p": {"electrons_per_atom": 5.6, "centre_eV": -2.4, "lower_mark_eV": -3.2, "upper_mark_eV": -1.5}}, "shares_within_0.3_eV_of_the_valence_band_top_percent": {"O 2p": 88, "At 6p": 6, "the rest": 6}, "shares_within_0.3_eV_of_the_conduction_band_bottom_percent": {"At 6p": 3, "O 2p": 2, "the rest": 95}, "shares_of_the_highest_filled_state_percent": {"O 2p": 89, "At 6p": 8, "the rest": 4}, "shares_of_the_lowest_empty_state_percent": {"the rest": 100}}, "structure": {"cell": {"a": 4.719, "c": 25.92}, "sites": [["Na", "2a", 0, 0, 0], ["Na", "4e", 0, 0, 0.178], ["Na", "8g", 0, 0.5, 0.0921], ["O", "4e", 0, 0, 0.0907], ["At", "2b", 0, 0, 0.5], ["At", "4e", 0, 0, 0.3111]], "relaxed_in": "r²SCAN", "starting_structure": "a guess, made by putting other elements into another crystal's structure, with its cell estimated from like compounds, by learned potentials and a fit to DFT's volumes"}, "ground_state": {"method": "r²SCAN", "program": "our DFT code", "energy_above_hull_meV_per_atom": 4, "magnetic_order": "none"}, "notes_on_the_results": {"notes": ["The rest of the states lies in shells that aren't named, such as most elements' outer s, or in no orbital, as between the atoms. At the conduction-band bottom it is so large that the named shells are a poor description. Most metals' empty p shells aren't projected on, so their neighbours' counts and shares take in part of that weight."]}, "run_times": {"this_property": ["Our DFT code, r²SCAN single point with density of states (12 atoms, 6×6×6 k-mesh, 12×12×12 k-mesh for the density of states): 30 s on 16 vCPUs (Intel Xeon)."]}}